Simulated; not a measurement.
{"formula": "LaNi4Sb2", "space_group": "P4_2/mnm", "property": "orbital make-up of the electronic states", "method": {"name": "r²SCAN, with Löwdin's projections of the states", "program": "our DFT code", "known_error": "In our tests on 61 crystals, our DFT code and VASP agreed within 0.05 eV on a centre and 1 point on a share nine times in ten, but another choice of orbitals often changes a share by 10 to 60% of itself, and typically moves a centre by 0.1 eV, or by 0.3 for an early metal's d and 0.7 for a metal's p."}, "notes": ["Our DFT code projects the states on free atoms' orbitals, made orthogonal by Löwdin's method, and our own script averages over energy, so counts and shares are approximate.", "A shell's centre is the mean energy of the middle 80% of its filled states, over all its element's atoms, and its marks are the means around their 10% and 90% points. Its count includes its share of the bonds, so a formally empty shell has one too.", "Energies are from the Fermi level, and states are counted down to −12 eV, or −17 for La 5d, Sb 5s and Sb 5p. A shell may have gaps between its marks, so its centre is a mean and needn't be a level. Weight in a distant band can pull a mark far out, and the centre too.", "Densities of states are of both spins, and are converged to about 5%, except beside narrow peaks and in dips. Those at the Fermi level are averaged over about 0.1 eV, so beside a steep edge they take in its tail.", "The rest of the states lies in shells that aren't named, such as most elements' outer s, or in no orbital, as between the atoms. Most metals' empty p shells aren't projected on, so their neighbours' counts and shares take in part of that weight.", "The d shell of La is wide enough to take in part of the neighbours' states, so its weight in the filled states and at the Fermi level can be too high.", "The f shell of La is empty in the free atom, so its count is mixed in from other states, and its weight in the filled states and at the Fermi level depends much on the projection.", "These states are calculated without spin–orbit coupling, which would split Sb 5p."], "structure": {"cell": {"a": 7.786, "c": 3.959}, "sites": [["La", "2a", 0, 0, 0], ["Ni", "8i", 0.1375, 0.5834, 0], ["Sb", "4f", 0.2786, 0.2786, 0]], "relaxed_in": "r²SCAN", "starting_structure": "a guess, made by putting other elements into a structure that a learned potential had relaxed, and scaling its cell"}, "values": {"filled_shells": {"La 5d": {"electrons_per_atom": 2.5, "centre_eV": -2.92, "lower_mark_eV": null, "upper_mark_eV": -0.5}, "La 4f": {"electrons_per_atom": 0.2, "centre_eV": -1.9, "lower_mark_eV": -5.4, "upper_mark_eV": -0.3}, "Ni 3d": {"electrons_per_atom": 8.9, "centre_eV": -1.64, "lower_mark_eV": -3.2, "upper_mark_eV": -0.5}, "Sb 5s": {"electrons_per_atom": 1.5, "centre_eV": -10.17, "lower_mark_eV": -10.9, "upper_mark_eV": -6.6}, "Sb 5p": {"electrons_per_atom": 3.6, "centre_eV": -3.78, "lower_mark_eV": -5.8, "upper_mark_eV": -1.2}}, "states_at_the_fermi_level_per_eV_per_atom": 0.8, "mean_states_per_eV_per_atom_in_ranges_from_the_fermi_level": {"−1.5 to 0 eV": 1.77, "−0.3 to 0 eV": 1.02, "0 to 0.3 eV": 0.69, "0 to 1.5 eV": 0.47}, "shares_at_the_fermi_level_percent": {"Ni 3d": 70, "Sb 5p": 14, "La 5d": 9, "La 4f": 1, "Sb 5s": 1, "the rest": 5}, "states_at_the_fermi_level_per_eV_per_atom_of_its_element": {"La 5d": 0.52, "La 4f": 0.074, "Ni 3d": 0.98, "Sb 5s": 0.026, "Sb 5p": 0.39}}, "ground_state": {"method": "r²SCAN", "program": "our DFT code", "energy_above_hull_meV_per_atom": 155, "magnetic_order": "none"}, "notes_on_the_results": {"notes": ["Part of La 5d lies far down, among the s bands, which pull its lower mark down to −8.7 eV, so that isn't given as a value.", "Within 1.5 eV of the Fermi level the density of states, per eV and atom and averaged over about 0.1 eV, is highest (2.85) at −1.00 eV. It stays above half of that from −2.43 to −0.83 eV, which reaches beyond those 1.5 eV. Within 1.5 eV of the Fermi level it is lowest (0.29) at +0.70 eV."]}, "run_times": {"this_property": ["Our DFT code, r²SCAN single point with density of states (14 atoms, 225 k-points, 1,377-point k-mesh for the density of states): 21 s on 16 vCPUs (AMD EPYC)."]}}